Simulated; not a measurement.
{"property": "nucleation of a metal on a surface: a small cluster, flat against heaped", "metal": "Cu", "atoms": 3, "substrate": "TiN(111), with a full layer of O in the places of the next N, and H on one O in three", "series": ["Cu clusters on TiN(111), with a full layer of O in the places of the next N, and H on one O in three, by the number of atoms", "Clusters of 3 atoms on TiN(111), with a full layer of O in the places of the next N, and H on one O in three, by the metal", "Clusters of 3 Cu atoms, by the substrate"], "slab": "The slab was cut from the bulk crystal, with 7 atomic layers, of which 4 are Ti. The lowest 3 are held at the bulk's places. A held layer of O covers its back. Its cell has 112 atoms. The full, ordered layer is an idealised ending.", "method": "Plane-wave PAW DFT, with a dipole correction, a 3×3 k-mesh and 0.15 eV of Gaussian smearing, from which the energies are extrapolated to none. r²SCAN+rVV10 (cutoff 570 eV) chose the structures. RPBE (510 eV) and PBEsol (510 eV) relaxed those again wherever they give a value, with no wider search. All are on r²SCAN+rVV10's lattice. In the DFT code each final energy had a search for lower electronic states with collinear spins, which doesn't try every magnetic order. There is no spin–orbit, zero-point or thermal term, and no vibrations were calculated. The free atom is in each method's lowest state, which needn't be the real atom's.", "search": "The learned potentials PET-MAD-S v1.6.0 and PET-OMat-S v1.0.0 (with D3) and a third one relaxed 386 random, grown and altered starts, and any that split or came within 4.3 Å of its periodic image was dropped. r²SCAN+rVV10 at 450 eV on a 2×2 k-mesh shifted off Γ began to relax 16 of their low structures, and went on with 7, of which 3 had the full settings. A potential also chose some of the relaxations' steps, but every structure here ends on DFT's own forces (at most 0.06 eV/Å, or 0.08 in the other relaxed methods). In RPBE the lone adatom is a lower one, at another site or spin than the one that is printed, from a separate search for its diffusion in the same cell. The clusters had no such search, so that is left out of the agreement on the binding's sign.", "definitions": "A cluster is heaped if an atom sits on top of others, or stands over 1.2 Å above one and clearly further from the slab, so an upright one counts. Any other is called flat, and can be tilted, puckered or even three-dimensional. Either may be a saddle. One under which a bond of the slab has parted counts apart, as reacted. Reactions, alloying and defects weren't searched for. But for their difference, the energies are of the lower of flat and heaped, and a positive binding is a gain.", "known_errors": "This method missed our own marks against measurements. In r²SCAN+rVV10, dimers' binding on metals had a median error of 47% (0.09 eV; always guessing the measured median gives 34%), too strong in 6 of 14, with the right sign in 10 of 11 changes over 0.1 eV. Lone atoms' binding, nearly all on metals, had a median error of 26% (0.53 eV; always guessing the measured median gives 15%), too strong in 21 of 26, with the right sign in 48 of 62 changes over 0.1 eV. Whether the flat cluster of six is the lower gave the observed wetting in 50 of 59 pairs, and wrongly said 'wets' in 9 and 'does not wet' in 0, while guessing that metals alone are wetted gets 50. No nitride, silica or passivated face was among these. A search of twice the effort from another seed, on 25 random pairs of this sort, ended over 0.1 eV lower for 8 of 129 structures and as much higher for 1 (by at most 1.2 eV, or 11% of that one's binding against free atoms). It found 6 forms that the first hadn't, and missed 3. With a denser mesh (and a metal one layer thicker) or a wider sheet, the binding per atom of 12 clusters of four against free atoms moved by at most 0.09 eV (2%). Heaped less flat moved by at most 0.11 eV (10% of its mean size), but for one case whose new search missed the lowest heap, by 2.0 eV.", "doubts": ["Some of these results are doubtful; see the notes after them."], "energies_eV": {"heaped less flat, for the whole cluster (positive if flat is lower)": {"r²SCAN+rVV10": -0.85, "RPBE": -1.27, "PBEsol": -0.89}, "binding per atom, against lone adatoms": {"r²SCAN+rVV10": 1.09, "RPBE": 1.13, "PBEsol": 1.03}, "binding of the last atom, against a lone adatom": {"r²SCAN+rVV10": 1.85, "RPBE": 1.6, "PBEsol": 1.73}, "energy per atom over the bulk metal": {"r²SCAN+rVV10": 1.82, "RPBE": 1.42, "PBEsol": 1.8}, "binding per atom, against free atoms": {"r²SCAN+rVV10": 2.31, "RPBE": 1.62, "PBEsol": 2.28}}, "agreement_on_the_sign": {"heaped less flat, for the whole cluster (positive if flat is lower)": "all 3 methods agree", "binding per atom, against lone adatoms": "all 2 methods agree"}, "structures_in_r²SCAN+rVV10": {"surface_cell_ang": [[10.35, 0.0], [-5.17, 8.96]], "flat": {"shape": "planar", "raised_atoms": 0, "distances_between_neighbours_ang": [2.42, 2.42, 2.42], "each_atom's_nearest_in_the_slab_ang": ["O 2.12, O 2.28", "O 2.13, O 2.27", "O 2.13, O 2.27"], "heights_over_the_clean_slab's_highest_atom_but_H_ang": [1.55, 1.55, 1.55], "largest_move_of_a_slab_atom_but_H_ang": 0.17, "bader_charge_e": 0.8, "atoms'_Hirshfeld_moments_muB": [0.0, 0.0, 0.0], "moment_of_the_cell_muB": 0.0, "work_function_eV": 4.06, "binding_within_the_cluster_lifted_off_and_frozen_eV": 3.8, "binding_of_that_frozen_cluster_to_the_slab_eV": 2.3, "distance_to_its_periodic_image_ang": 7.9, "atoms_from_its_middle_ang": ["Cu 1.21 -0.70 0.00", "Cu 0.00 1.40 0.00", "Cu -1.21 -0.70 0.00"], "nearest_slab_atoms_ang": ["O 2.50 -1.43 -1.52", "O -2.50 -1.45 -1.52", "O -0.02 2.89 -1.52", "O 0.00 0.00 -1.79", "H 2.57 1.53 -0.59", "H 0.03 -2.98 -0.59", "H -2.61 1.47 -0.59", "Ti 0.90 -1.46 -2.76", "Ti 0.81 1.52 -2.76", "Ti -1.73 -0.05 -2.76", "O 0.00 -3.00 -1.56", "O 2.59 1.51 -1.56", "O -2.60 1.50 -1.56"]}, "heaped": {"shape": "planar", "raised_atoms": 1, "distances_between_neighbours_ang": [2.28, 2.28, 2.31], "each_atom's_nearest_in_the_slab_ang": ["O 1.85", "O 1.85", "H 3.57"], "heights_over_the_clean_slab's_highest_atom_but_H_ang": [1.77, 1.77, 3.73], "largest_move_of_a_slab_atom_but_H_ang": 0.08, "bader_charge_e": 0.63, "atoms'_Hirshfeld_moments_muB": [0.0, 0.0, 0.0], "moment_of_the_cell_muB": 0.0, "work_function_eV": 2.93, "binding_within_the_cluster_lifted_off_and_frozen_eV": 3.95, "binding_of_that_frozen_cluster_to_the_slab_eV": 2.99, "distance_to_its_periodic_image_ang": 8.4, "atoms_from_its_middle_ang": ["Cu -0.96 -0.64 -0.65", "Cu 1.03 0.53 -0.65", "Cu -0.07 0.11 1.30"], "nearest_slab_atoms_ang": ["O -1.22 -0.92 -2.46", "O 1.43 0.61 -2.46", "H -1.19 2.09 -1.44", "H 1.41 -2.40 -1.45", "Ti -0.31 0.56 -3.60", "O -1.19 2.10 -2.41"]}}, "lone_adatom": {"binding_against_the_free_atom_eV": {"r²SCAN+rVV10": 1.22, "RPBE": 0.49, "PBEsol": 1.25}, "in_r²SCAN+rVV10": {"each_atom's_nearest_in_the_slab_ang": ["O 1.92, O 1.92"], "heights_over_the_clean_slab's_highest_atom_but_H_ang": [1.16], "largest_move_of_a_slab_atom_but_H_ang": 0.11, "bader_charge_e": 0.61, "atoms'_Hirshfeld_moments_muB": [0.0], "moment_of_the_cell_muB": 0.0, "work_function_eV": 3.15}}, "free_atom's_unpaired_electrons": {"r²SCAN+rVV10": 1.0, "RPBE": 1.0, "PBEsol": 1.0}, "bulk_metal_cohesive_energy_eV": {"r²SCAN+rVV10": 4.14, "RPBE": 3.04, "PBEsol": 4.08}, "clean_slab_in_r²SCAN+rVV10": {"work_function_eV": 3.55}, "other_runs": "Those of the lone adatom, the clean slab and the other references are in this pair's record of two atoms, and each smaller cluster's in its own.", "notes_on_the_results": {"doubts": ["The intact adatom, and at least the dimer, are only metastable.", "The lone adatom is only metastable. A separate search found one that stretches or opens a bond of the surface, and is more strongly bound by 1.24 eV in r²SCAN+rVV10 (50% of its binding) and 1.43 eV in RPBE (74% of its binding)."]}, "run_times": ["relaxations with a learned potential, and not DFT, 4 runs (115 atoms): 1 to 14 s each on one shared H100.", "search for a cluster's structures on the learned potential PET-MAD-S v1.6.0 (115 atoms): 297 s on 8 vCPUs (Intel Xeon).", "search for a cluster's structures on the learned potential PET-OMat-S v1.0.0 (115 atoms): 270 s on 8 vCPUs (Intel Xeon).", "r²SCAN+rVV10 points of a first look at a cluster, in the DFT code, 6 runs (115 atoms): 135 to 192 s each on 8 vCPUs (AMD EPYC 9755, Intel Xeon).", "r²SCAN+rVV10 points of a first look at a cluster (first steps chosen on PET-MAD-S v1.6.0, corrected to them), in the DFT code, 4 runs (115 atoms): 117 to 197 s each on 8 vCPUs (AMD EPYC 9755, Intel Xeon).", "r²SCAN+rVV10 points of a first look at a cluster (first steps chosen on PET-OMat-S v1.0.0, corrected to them), in the DFT code, 6 runs (115 atoms): 144 to 196 s each on 8 vCPUs (AMD EPYC 9755, Intel Xeon).", "r²SCAN+rVV10 points that relax a cluster (first steps chosen on PET-OMat-S v1.0.0, corrected to them), in the DFT code, 2 runs (115 atoms): 264 to 475 s each on 8 vCPUs (AMD EPYC 9755, Intel Xeon).", "r²SCAN+rVV10 points that relax a cluster, with the search for lower states (first steps chosen on PET-MAD-S v1.6.0, corrected to them), in the DFT code, 2 runs (115 atoms): 942 to 1,075 s each on 32 vCPUs (AMD EPYC 9755, Intel Xeon).", "r²SCAN+rVV10 points that relax a cluster, with the search for lower states (first steps chosen on PET-OMat-S v1.0.0, corrected to them), in the DFT code (115 atoms): 1,082 s on 32 vCPUs (AMD EPYC 9755).", "RPBE points that relax a cluster, with the search for lower states (first steps chosen on PET-MAD-S v1.6.0, corrected to them), in the DFT code (115 atoms): 478 s on 32 vCPUs (AMD EPYC 9755).", "PBEsol points that relax a cluster, with the search for lower states (first steps chosen on PET-MAD-S v1.6.0, corrected to them), in the DFT code (115 atoms): 511 s on 32 vCPUs (AMD EPYC 9755).", "r²SCAN+rVV10 single points of a cluster lifted off its slab, with the search for lower states, in the DFT code, 2 runs (3 atoms): 158 to 189 s each on 8 vCPUs (AMD EPYC 9755).", "RPBE points that relax a cluster, with the search for lower states (first steps chosen on PET-OMat-S v1.0.0, corrected to them), in the DFT code (115 atoms): 506 s on 32 vCPUs (AMD EPYC 9755).", "PBEsol points that relax a cluster, with the search for lower states (first steps chosen on PET-OMat-S v1.0.0, corrected to them), in the DFT code (115 atoms): 496 s on 32 vCPUs (AMD EPYC 9755)."]}